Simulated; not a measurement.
{"property": "local vibrational modes of a defect", "host": "monoclinic ZrO₂", "formula": "ZrO2", "defect": "Sc on a site of Zr paired with Si on a site of Zr", "symbol": "Sc_Zr–Si_Zr", "charge": "-1", "space_group_of_the_host": "P2_1/c", "series": ["Local modes of Si on a site of Zr paired with another defect, in monoclinic ZrO₂", "Local modes of Sc_Zr–Si_Zr in monoclinic ZrO₂, by charge", "Local modes of Sc_Zr–Si_Zr(-1) across hosts"], "method": "Every value is calculated by DFT, and not measured, in the plane-wave PAW program VASP 6.6.1, and is in the meta-GGA r²SCAN unless it's under another method's name. The cell has 72 sites, on the lattice of r²SCAN in our DFT code, with one mean-value k-point, a cutoff of 500 eV and the PAW files O_GW_new, Sc_sv_GW, Si and Zr_sv_GW. Its charge has a uniform background, and its forces no correction for that. Each run began with a rough one in PBEsol, from neutral atoms, whose mismatch in charge can set off a BRMIX warning there. The form and spin that it starts from were the lowest at this charge in HSE06, in a search of many sites, shapes and spins in our DFT code, on an earlier build, in which this charge is stable for some Fermi levels. That leaves out states whose carrier spreads into the host's bands. Such a search misses a lower form in about 4% of cases. r²SCAN relaxed that start, and moved the light atom (Si#1) by ±0.02 Å along three axes. The other force constants began as the perfect supercell's in r²SCAN, with guessed springs for new bonds. Those that a local mode needs were then calculated, by further moves along it, until at least 95% of it lay along calculated moves. That analysis is by our own code. To compare methods, the screened hybrid HSE06 and the GGAs PBEsol and RPBE were each set to relax the defect in that cell, and to move it there along the highest of those modes, up to three (only the highest of a degenerate set), allowing for a small change in their shape. All keep that one lattice. Each method's own would change its values. There is no dispersion term, spin–orbit coupling, temperature or zero-point expansion of the lattice.", "lab_check": "For modes of heavier atoms, r²SCAN passed a check against 45 measured lines in semiconductors, with none in an oxide. It found no mode for one. Its harmonic values of the rest were 2.0% off on average and 9% at worst, and its changes between defects in one host were 8% off, with the right sign in 269 of the 270 that were over 3%. HSE06 was about 2% off, and PBEsol and RPBE 3 to 4% too low. Over both H and heavier atoms, 45 isotope shifts were 4.6% off. Most of the measured lines were read in abstracts, reviews and tables, and no mode in a gap of the host's bands was among them.", "known_error": "In 95 defects in oxides, nitrides and other crystals with wide gaps, a cell of about twice this size changed local modes by 0.5% on average and 2.6% at most, but for one that relaxed otherwise. A 2×2×2 k-mesh changed those of about 120 defects by 0.2% on average and 3% at most. Harder PAW files at 950 eV changed 115 defects' modes by 0.5% on average and 7% at most. Moving every atom changed three defects' by at most 0.2%. A mode near a band's edge can count as local in one cell and not in another, and one can be missed if it's weakly localised, above all in a gap, or if it lies mostly on a displaced neighbour. Under 1,000 cm⁻¹ HSE06's values, which come from its forces, are now and then rough. ", "definitions": "A local mode here lies outside the perfect crystal's phonon bands (over 1% above their top, or in a gap and 2.5% clear of them), and has at least 30% of its kinetic energy on the light atoms and their neighbours. The defect's other atoms may have modes of their own, which are given apart, and only where they were calculated and lie over 2% above the bands. The point group is that of the atoms within about 3 Å of the defect, to 0.05 Å. Modes that it makes degenerate are given as one, at their mean, since the cell's shape and its k-points can split them, and can lower the point group too. Wavenumbers are harmonic unless they're called anharmonic, and are for each element's commonest isotope. Whether a mode shows in infrared absorption or Raman scattering isn't calculated. A light atom's force constants and own wavenumbers are with every other atom held, along its three principal axes, and aren't lines of a spectrum. Its quartiles are those of the wavenumbers among which its kinetic energy along that axis is shared once all atoms move. Inside the host's bands these are rough, since they rest mostly on the perfect crystal's force constants, and are no sharp lines. A small v is a vacancy.", "structure_in_r²SCAN": {"shape": "One Sc lies on a 7-fold site of Zr, with 7 O at 2.07 to 2.32 Å. One Si lies 0.77 Å from a 7-fold site of Zr, with 4 O at 1.64 to 1.71 Å. Those two atoms are 2.90 Å apart.", "point_group": "C1", "atoms_Å": {"Si#1": "0.000 0.000 0.000", "O#2": "0.611 1.058 -1.095", "O#3": "0.490 0.465 1.503", "O#4": "0.955 -1.347 -0.118", "O#5": "-1.608 0.500 0.325", "Sc#6": "2.064 -0.840 1.848"}, "largest_force_left_eV/Å": 0.004}, "electrons_in_r²SCAN": {"net_spin_μB": 0, "least_gap_within_one_spin_at_the_k_point_eV": 4.35, "energies_of_other_net_spins_above_it_unrelaxed_eV": {"2 μB": 4.38}}, "top_of_the_host's_phonon_bands_in_r²SCAN": "806 cm⁻¹, from the force constants of a perfect cell of 144 sites. Those lack the long-range field of the longest longitudinal optical waves, which may lie higher, or in a gap. Without that field a gap among the optical bands can also close, and a mode in it then isn't listed.", "local_modes": [{"r²SCAN_wavenumber_cm⁻¹": 902, "degeneracy": 1, "lies": "12% above the host's phonon bands", "shares_of_its_kinetic_energy": {"O#2": 0.41, "Si#1": 0.35, "O#3": 0.16}, "moves_for_a_longest_of_1": {"Si#1": "-0.06 -0.26 0.65", "O#2": "0.33 0.63 -0.70", "O#3": "-0.20 -0.18 -0.56", "O#4": "-0.05 0.08 0.01", "O#5": "0.05 0.00 -0.03"}, "changes_of_bonds_with_those_moves": {"Si#1–O#2": 1.63, "Si#1–O#3": -1.12, "Si#1–O#4": -0.23, "Si#1–O#5": -0.16}, "isotopes_in_r²SCAN": [{"change": "³⁰Si in place of ²⁸Si at Si#1", "wavenumber_cm⁻¹": 892, "shift_cm⁻¹": -10.5}, {"change": "¹⁸O in place of ¹⁶O at O#2", "wavenumber_cm⁻¹": 890, "shift_cm⁻¹": -12.3}], "by_method_cm⁻¹": {"r²SCAN": 902, "HSE06": 916, "PBEsol": 874, "RPBE": 865}, "methods'_range_as_%_of_their_mean": 5.7}, {"r²SCAN_wavenumber_cm⁻¹": 873, "degeneracy": 1, "lies": "8% above the host's phonon bands", "shares_of_its_kinetic_energy": {"O#3": 0.36, "O#4": 0.26, "O#2": 0.22, "Si#1": 0.12}, "moves_for_a_longest_of_1": {"Si#1": "-0.41 -0.02 -0.13", "O#2": "0.28 0.51 -0.52", "O#3": "0.24 0.35 0.90", "O#4": "0.45 -0.70 -0.13", "O#5": "-0.10 0.04 0.01"}, "changes_of_bonds_with_those_moves": {"Si#1–O#2": 0.85, "Si#1–O#3": 1.24, "Si#1–O#4": 1.05, "Si#1–O#5": -0.25}, "isotopes_in_r²SCAN": [{"change": "³⁰Si in place of ²⁸Si at Si#1", "wavenumber_cm⁻¹": 870, "shift_cm⁻¹": -3.2}], "by_method_cm⁻¹": {"r²SCAN": 873, "HSE06": 883, "PBEsol": 840, "RPBE": 845}, "methods'_range_as_%_of_their_mean": 5.0}, {"r²SCAN_wavenumber_cm⁻¹": 856, "degeneracy": 1, "lies": "6% above the host's phonon bands", "motion": "It mainly stretches O#4–Si#1.", "shares_of_its_kinetic_energy": {"Si#1": 0.36, "O#4": 0.29, "O#3": 0.15, "O#5": 0.06, "O#2": 0.04}, "moves_for_a_longest_of_1": {"Si#1": "-0.30 0.72 0.29", "O#2": "-0.12 -0.24 0.25", "O#3": "-0.28 -0.19 -0.63", "O#4": "0.51 -0.85 -0.16", "O#5": "0.41 -0.16 0.00", "Sc#6": "0.00 0.04 0.05"}, "changes_of_bonds_with_those_moves": {"Si#1–O#2": -0.52, "Si#1–O#3": -1.09, "Si#1–O#4": 1.78, "Si#1–O#5": -0.98}, "isotopes_in_r²SCAN": [{"change": "³⁰Si in place of ²⁸Si at Si#1", "wavenumber_cm⁻¹": 846, "shift_cm⁻¹": -10.1}], "by_method_cm⁻¹": {"r²SCAN": 856, "HSE06": 868, "PBEsol": 826, "RPBE": 824}, "methods'_range_as_%_of_their_mean": 5.3}], "light_atoms_in_r²SCAN": [{"atom": "Si#1", "neighbours_Å": {"O#2": 1.641, "O#3": 1.648, "O#4": 1.655, "O#5": 1.715}, "principal_axes": [{"axis": "0.21 -0.55 0.80", "force_constant_eV/Å²": 41.7, "own_wavenumber_cm⁻¹": 637, "quartiles_cm⁻¹": [340, 540, 900]}, {"axis": "-0.62 0.56 0.55", "force_constant_eV/Å²": 40.6, "own_wavenumber_cm⁻¹": 628, "quartiles_cm⁻¹": [410, 560, 860]}, {"axis": "0.75 0.62 0.22", "force_constant_eV/Å²": 28.0, "own_wavenumber_cm⁻¹": 521, "quartiles_cm⁻¹": [210, 400, 680]}]}], "bonds_by_method_Å": {"mean from Si#1 to O#2, O#3 and O#4": {"r²SCAN": 1.648, "HSE06": 1.645, "PBEsol": 1.661, "RPBE": 1.664}}, "host_crystal": {"primitive_cell_Å": ["5.1534 0.0000 -0.0098", "0.0000 5.2249 0.0000", "-0.8617 0.0000 5.2606"], "supercell_matrices": {"72 sites": [[-1, 1, 1], [-1, -1, 1], [1, 0, 2]]}}, "run_times": ["r²SCAN relaxation, force constants and local modes, in VASP, in the small cell (72 atoms): 3,017 s on 16 vCPUs (AMD EPYC).", "HSE06 relaxation and displacements, in VASP, in the small cell (72 atoms): 3,808 s on 32 vCPUs (AMD EPYC).", "PBEsol relaxation and displacements, in VASP, in the small cell (72 atoms): 966 s on 16 vCPUs (AMD EPYC).", "RPBE relaxation and displacements, in VASP, in the small cell (72 atoms): 772 s on 16 vCPUs (AMD EPYC).", "r²SCAN single point at another spin, in VASP, in the small cell (72 atoms): 255 s on 16 vCPUs (AMD EPYC)."]}